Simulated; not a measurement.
{"formula": "SrAl4Sb2O12", "space_group": "I4/m", "property": "lattice thermal conductivity", "of": {"temperature_K": 300}, "method": {"name": "the phonons' Boltzmann equation with three-phonon, four-phonon and isotope scattering, and wave-like tunnelling between branches, on forces from r²SCAN", "program": "The DFT code, phono3py 4.13 and FourPhonon 1.3, with our own scripts for the force constants", "known_error": "In our test of r²SCAN near 300 K on 44 crystals that are bonded in three dimensions, it lay typically 13% above single crystals' measured values and 50% above polycrystals', and one in ten was off by a factor of 2."}, "notes": ["The crystal is taken as perfectly ordered, and any mixing of its elements on one kind of site, as in a solid solution, would usually lower the conductivity, and greatly if their masses differ widely.", "The conductivity is a mean over directions, for the perfect lattice as it is at 0 K, whether or not that survives to this temperature.", "The force constants were fitted to the forces in 38 randomly displaced supercells, with Born charges found by perturbation theory with r²SCAN.", "The strongest bonds set the cubic forces' share, which says little of a loosely held atom.", "The carriers' medians are weighted by the heat that each mode carries, and that of the free path needn't be the product of the other two. These medians follow whichever modes still carry the heat, so more scattering can raise them.", "Branches are counted from the lowest at each wavevector.", "The phonons' mesh has 90 wavevectors, and a listed mode's share of the heat is that of all its equivalent wavevectors together. The modes nearest Γ also stand for the longer waves that the mesh misses, so their shares, and those of the lowest frequencies, depend on the mesh.", "Tunnelling between branches is in the conductivity, and is left out of the shares of the heat and of the medians.", "Wavevectors q are in the reciprocal axes of the conventional cell.", "The values leave out spin–orbit coupling.", "The remaining notes are on the crystal's structure and ground state.", "The gap in r²SCAN is typically 20 to 30% too narrow, by our tests."], "structure": {"cell": {"a": 9.792, "c": 8.779}, "sites": [["Sr", "4e", 0, 0, 0.224], ["Al", "16i", 0.1489, 0.3334, 0.1658], ["Sb", "8h", 0.1648, 0.6488, 0], ["O", "8h", 0.1489, 0.1981, 0], ["O", "8h", 0.1584, 0.4513, 0], ["O", "16i", 0.0395, 0.6679, 0.174], ["O", "16i", 0.1543, 0.1986, 0.3304]], "relaxed_in": "r²SCAN", "starting_structure": "a guess, made by putting other elements into another crystal's structure, and relaxing or resizing it with learned potentials"}, "values": {"conductivity_W_per_m_K": 5.3, "conductivity_by_axis_W_per_m_K": {"a": 4.8, "b": 4.8, "c": 6.2}, "isotopically_pure_conductivity_W_per_m_K": 5.3, "conductivity_in_100_nm_grains_W_per_m_K": 3.8, "conductivity_by_axis_within_one_100_nm_grain_W_per_m_K": {"a": 3.3, "b": 3.3, "c": 4.9}, "frequency_below_which_heat_is_carried_in_100_nm_grains_cm-1": {"50%": 115, "90%": 360}, "percent_of_heat_by_the_lowest_three_branches_in_100_nm_grains": 29, "lattice_thermal_diffusivity_mm2_per_s": 2.1, "isochoric_heat_capacity_MJ_per_m3_K": 2.56, "heat_carriers": {"median_free_path_nm": 23, "median_speed_km_per_s": 3.1, "median_lifetime_ps": 8.1, "percent_of_heat_capacity_that_carries_half_the_heat": 0.73}, "frequency_below_which_heat_is_carried_cm-1": {"50%": 72, "90%": 327}, "percent_of_heat_by_frequency_cm-1": {"0 to 50": 34, "50 to 100": 24, "100 to 150": 14, "150 to 200": 9, "200 to 250": 4, "250 to 300": 4, "300 to 350": 3, "350 to 400": 3, "over 400": 5}, "percent_of_heat_by_branch": {"1": 28, "2": 9, "3": 3, "4": 11, "5": 2, "6": 1, "7 to 114": 45}, "modes_that_carry_the_most_heat": [{"branch": 1, "at": "q = (1/3, 0, 0)", "equivalent_wavevectors": 4, "frequency_cm-1": 41, "speed_km_per_s": 5.0, "lifetime_ps": 22, "percent_of_heat": 10.7}, {"branch": 4, "at": "q = (1/3, 0, 0)", "equivalent_wavevectors": 4, "frequency_cm-1": 72, "speed_km_per_s": 6.0, "lifetime_ps": 14, "percent_of_heat": 10.3}, {"branch": 1, "at": "q = (1/3, 0, 1/5)", "equivalent_wavevectors": 8, "frequency_cm-1": 50, "speed_km_per_s": 4.0, "lifetime_ps": 16, "percent_of_heat": 7.8}, {"branch": 1, "at": "q = (1/3, 1/3, 0)", "equivalent_wavevectors": 4, "frequency_cm-1": 47, "speed_km_per_s": 4.3, "lifetime_ps": 15, "percent_of_heat": 4.4}, {"branch": 1, "at": "q = (0, 0, 1/5)", "equivalent_wavevectors": 2, "frequency_cm-1": 33, "speed_km_per_s": 4.1, "lifetime_ps": 48, "percent_of_heat": 4.3}, {"branch": 2, "at": "q = (0, 0, 1/5)", "equivalent_wavevectors": 2, "frequency_cm-1": 33, "speed_km_per_s": 4.1, "lifetime_ps": 48, "percent_of_heat": 4.3}, {"branch": 2, "at": "q = (1/3, 0, 0)", "equivalent_wavevectors": 4, "frequency_cm-1": 46, "speed_km_per_s": 2.9, "lifetime_ps": 14, "percent_of_heat": 2.3}, {"branch": 2, "at": "q = (1/3, 0, 1/5)", "equivalent_wavevectors": 8, "frequency_cm-1": 57, "speed_km_per_s": 2.9, "lifetime_ps": 8.1, "percent_of_heat": 2.1}], "heat_capacity_weighted_anharmonic_linewidth_percent_of_frequency": 1.3, "cubic_forces_at_classical_thermal_displacements_percent_of_harmonic": 11, "four_phonon_percent_of_heat_carrying_phonons_scattering": 9, "tunnelling_percent_of_conductivity": 10}, "ground_state": {"method": "r²SCAN", "program": "dft", "energy_above_hull_meV_per_atom": 1, "magnetic_order": "none"}, "notes_on_the_results": {"notes": ["The conductivity would be 18% higher without four-phonon scattering, and 1% higher in the relaxation-time approximation.", "Our own correction for the longest sound waves, which phono3py's mesh samples poorly, gives 17% of the conductivity.", "The grains' walls are taken to scatter every phonon. The conductivity in grains includes 0.52 W/(m K) of tunnelling, which was calculated again with the walls' scattering added to the modes' widths. The values by axis within one grain include tunnelling.", "Tunnelling isn't calculated again for the mean values without four-phonon scattering and with one isotope of each element, but is held at 0.52 W/(m K).", "By the fitted force constants, the lowest optical mode at Γ is 63 cm⁻¹, moving the atoms mostly along c, with 86% of its kinetic energy on Sr; and the lowest mode of the waves that double the cell, at the zone-boundary point q = (0, 0, 1), is 58 cm⁻¹, moving the atoms mostly along c, with 100% of its kinetic energy on Sr. A mode can be low because its atoms are heavy, so these shares needn't show which atom is held most loosely.", "A separate calculation of its harmonic spectrum, by frozen waves, found no imaginary mode at its own wavevectors."]}, "run_times": {"this_property": ["Drawing of randomly displaced supercells: 3 s on 4 vCPUs (AMD EPYC).", "r²SCAN single point, 42 runs: from 9 s (152 atoms, 1 k-point) to 61 s (190 atoms, 2×2×2 k-mesh) on 16 vCPUs (AMD EPYC), summing to 14 min.", "r²SCAN DFPT permittivity and Born charges with their ground state (38 atoms, 3×3×3 k-mesh, further k-points of its own for the field's response): 26 s on 16 vCPUs (AMD EPYC).", "phono3py and FourPhonon, phonon Boltzmann transport with three-phonon scattering and randomly sampled four-phonon processes, after a fit of force constants to given forces (38 atoms, 90 three-phonon q-points): 5.0 min on 16 vCPUs (AMD EPYC).", "Together these used 5.1 vCPU-hours."]}}